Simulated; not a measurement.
{"material": "P6₃/m Ba₄Ta₂O₉(10-10) on Fm-3m ScN(100)", "family": "junctions of semiconductors and insulators", "design": {"substrate": "ScN", "film": "Ba4Ta2O9", "fit": 1}, "method": "One abrupt interface between two stoichiometric slabs in vacuum, at 0 K, with the film strained to the substrate. Indices are on the axes of each space group's standard setting. Each crystal was relaxed beforehand in r²SCAN+rVV10 in VASP. The learned potential PET-MAD ranked its faces and endings, and with D3 chose the arrangement, and but for magnetic metals and some other magnets set the film's thinning and inner displacements and each slab's far face, which DFT holds as they are. r²SCAN+rVV10 in our DFT code (PAW, 480 eV, dipole correction) relaxed up to 6 Å on each side of the interface, and the same atoms of each slab alone, for up to three pairs of endings. The values are those of the pair with the highest work of separation less the cost of its two cuts, which is the potential's less what the bare slabs gain in DFT. Band edges are those of the unstrained bulk crystals in HSE06, plus any spin–orbit shift from r²SCAN in VASP, lined up by the atoms' potentials in each slab's middle, and followed to the interface along any field there.", "check_against_measurements": {"summary": "The valence offsets were compared with published measurements on 103 pairs, whatever face was measured, and the conduction offsets on 40, many of them derived from measured gaps. They were 0.91 and 0.93 eV off (root mean square). Half of the valence offsets were within 0.38 eV, but 19 missed by over 1 eV, and the worst by 3.9 eV. Sorted afterwards, those with a face that is said to be made neutral by a partly filled plane, or with a warning of a field, did no better than predicting no change, and those with a gap of over 6 eV were about 1.2 eV off. The work and the dipole are unchecked. About a fifth of the library was added after this comparison: most of its magnets, ordered alloys and semimetals, every crystal of over 24 atoms, and those with Pr, Nd or a noble gas.", "properties": {"valence offset": {"bar": "missed, with a mean error in a change of 0.92 eV, against a bar of 0.35 and 1.76 for predicting no change", "least_change_taken_as_resolved": "0.95 eV"}, "conduction offset": {"bar": "missed, with a mean error in a change of 0.70 eV, against a bar of 0.35 and 1.42 for predicting no change", "least_change_taken_as_resolved": "0.95 eV"}}}, "known_limit": "Our DFT code often warns that a k-mesh, which is shifted off Γ, lacks the crystal's symmetry. For 107 bulk crystals with that warning, the HSE06 gaps were within 0.1 eV of VASP's. Its effect on the slabs is untested.", "warnings": ["Only those faces of Ba₄Ta₂O₉ that have small cells were tried, so it may have one of lower energy.", "Nothing tests how far the two crystals would react in time, or whether this interface could be grown. Other faces, endings or oxygen contents can give very different values."], "caution": "Some of these results are doubtful; see the notes after them.", "substrate": {"formula": "ScN", "space_group": "Fm-3m", "lattice_lengths_A": [4.503, 4.503, 4.503], "face": "(100)", "cells_in_the_ending": 1, "outer_planes_before_relaxing": "ScN, ScN at 2.3 Å", "on_the_relaxed_bare_face": "each element's outermost atom lies at a depth of 0.0 Å for N and 0.0 Å for Sc", "hse06_gap_eV": 0.92, "r2scan_rvv10_gap_without_spin_orbit_coupling_eV": 0.32, "spin_orbit_coupling_included": false, "bare_ionisation_energy_eV": 4.22, "bare_electron_affinity_eV": 3.29}, "film": {"formula": "Ba4Ta2O9", "space_group": "P6_3/m", "lattice_lengths_A": [6.069, 6.069, 16.417], "face": "(10-10)", "cells_in_the_ending": 1, "outer_planes_before_relaxing": "Ba₂O₂, O at 0.7 Å, O at 1.2 Å, Ta₂ at 1.8 Å (the cut goes through a plane of O₃, and leaves it partly filled, with O)", "on_the_relaxed_bare_face": "each element's outermost atom lies at a depth of 0.0 Å for O, 0.1 Å for Ba and 1.5 Å for Ta", "note": "The lattice lengths are the unstrained crystal's, and the bare levels the strained film's.", "hse06_gap_eV": 5.6, "r2scan_rvv10_gap_without_spin_orbit_coupling_eV": 4.56, "spin_orbit_coupling_included": true, "bare_ionisation_energy_eV": 4.88, "bare_electron_affinity_eV": -0.72}, "fit": "1 cell of Ba₄Ta₂O₉(10-10) on 10 of ScN(100), with [1-210] along [011], in 101.4 Å² and 320 atoms; the film is strained by +4.9% and −3.0% in the plane and −1.0% along its normal", "values": {"valence_offset_eV": -2.15, "conduction_offset_eV": 2.53, "work_of_separation_J_per_m2": 0.51, "shortest_distance_across_A": 2.19, "interface_dipole_eV": -1.49, "alignment": "straddling (type I), with the lower conduction edge in ScN and the higher valence edge in ScN"}, "standard_errors": {}, "definitions": {"valence_offset_eV": "The film's valence edge less the substrate's.", "conduction_offset_eV": "The film's conduction edge less the substrate's.", "work_of_separation_J_per_m2": "The energy to part the interface into two relaxed slabs, with the film still strained.", "shortest_distance_across_A": "The shortest distance between an atom of the substrate and one of the film.", "interface_dipole_eV": "How far joining raises the film's levels against the substrate's, from where a common vacuum level puts them."}, "search": ["the learned potential PET-MAD, with D3's dispersion, relaxed 32 placings, and has a work of separation of 0.62 J/m² for this one", "ScN ends, before relaxing and in one cell of its face, in ScN, ScN at 2.3 Å", "Ba₄Ta₂O₉ ends, before relaxing and in one cell of its face, in Ba₂O₂, O at 0.7 Å, O at 1.2 Å, Ta₂ at 1.8 Å (the cut goes through a plane of O₃, and leaves it partly filled, with O)"], "other_endings": [], "bonding": "shortest distance across 2.19 Å (O–Sc, the film's atom first); contacts within 1.17 times their covalent radii and 0.7 Å of both atoms' shortest: O–Sc 2.0 per nm² at 2.19 Å, Ba–N 2.0 per nm² at 2.80 Å, Ba–Sc 3.0 per nm² at 3.17–3.49 Å", "structure": {"cell_A": [[6.369, 0.0, 0.0], [0.0, 15.922, 0.0], [0.0, 0.0, 60.48]], "symbols": "Sc N Sc N Sc N Sc N Sc N Sc N Sc N Sc N Sc N Sc N Sc N Sc N Sc N Sc N Sc N Sc N Sc N Sc N Sc N Sc N Sc N Sc N Sc N Sc N Sc N Sc N Sc N Sc N Sc N Sc N Sc N Sc N Sc N Sc N Sc N Sc N Sc N Sc N Sc N Sc N Sc N Sc N Sc N Sc N Sc N Sc N Sc N Sc N Sc N Sc N Sc N Sc N Sc N Sc N Sc N Sc N Sc N Sc N Sc N Sc N Sc N Sc N Sc N Sc N Sc N Sc N Sc N Sc N Sc N Sc N Sc N Sc N Sc N Sc N Sc N Sc N Sc N Sc N Sc N Sc N Sc N Sc N Sc N Sc N Sc N Sc N Sc N Sc N Sc N Sc N Sc N Sc N Sc N Sc N Sc N Sc N Sc N Sc N Sc N Sc N Ba Ba O O O O Ta Ta O O O O O Ba Ba Ba Ba O O O O O Ba Ba Ta Ta O O O O O O O O Ba Ba Ta Ta O O O O O Ba Ba Ba Ba O O O O O Ba Ba Ta Ta O O O O O O O O Ba Ba Ta Ta O O O O O Ba Ba Ba Ba O O O O O Ba Ba Ta Ta O O O O O O O O Ba Ba Ta Ta O O O O O Ba Ba Ba Ba O O O O O Ta Ta O O O O Ba Ba", "substrate_atoms": 200, "positions_from_the_learned_potential_A": [[1.59, 1.59, 7.94], [0.0, 15.92, 7.91], [0.0, 0.0, 10.11], [1.59, 1.59, 10.09], [1.59, 1.59, 12.33], [0.0, 0.0, 12.33], [0.0, 0.0, 14.58], [1.59, 1.59, 14.58], [1.59, 1.59, 16.83], [0.0, 0.0, 16.83], [0.0, 15.92, 19.08], [1.59, 1.59, 19.08], [1.59, 1.59, 21.34], [0.0, 15.92, 21.34], [0.0, 15.92, 23.55], [1.59, 1.6, 23.55], [1.56, 1.57, 25.79], [0.0, 15.92, 25.76], [6.32, 15.89, 28.24], [1.6, 1.58, 28.03], [1.59, 4.78, 7.94], [0.0, 3.18, 7.91], [0.0, 3.18, 10.11], [1.59, 4.78, 10.09], [1.59, 4.78, 12.33], [6.37, 3.18, 12.33], [0.0, 3.18, 14.58], [1.59, 4.78, 14.58], [1.59, 4.78, 16.83], [0.0, 3.18, 16.83], [0.0, 3.18, 19.08], [1.59, 4.78, 19.08], [1.59, 4.78, 21.34], [0.0, 3.18, 21.34], [0.0, 3.19, 23.55], [1.59, 4.78, 23.56], [1.6, 4.78, 25.79], [0.0, 3.18, 25.81], [6.37, 3.18, 27.97], [1.59, 4.78, 27.99], [1.59, 7.96, 7.94], [0.0, 6.37, 7.91], [0.0, 6.37, 10.11], [1.59, 7.96, 10.09], [1.59, 7.96, 12.33], [6.37, 6.37, 12.33], [0.0, 6.37, 14.58], [1.59, 7.96, 14.58], [1.59, 7.96, 16.83], [0.0, 6.37, 16.83], [0.0, 6.37, 19.08], [1.59, 7.96, 19.08], [1.59, 7.96, 21.34], [0.0, 6.37, 21.34], [0.0, 6.37, 23.55], [1.59, 7.96, 23.55], [1.56, 7.98, 25.79], [0.0, 6.38, 25.81], [6.37, 6.37, 27.97], [1.6, 7.98, 28.02], [1.59, 11.14, 7.94], [0.0, 9.55, 7.91], [0.0, 9.55, 10.11], [1.59, 11.14, 10.09], [1.59, 11.15, 12.33], [6.37, 9.55, 12.33], [0.0, 9.55, 14.58], [1.59, 11.15, 14.58], [1.59, 11.15, 16.83], [0.0, 9.55, 16.83], [0.0, 9.55, 19.08], [1.59, 11.15, 19.08], [1.59, 11.15, 21.34], [0.0, 9.55, 21.34], [0.0, 9.55, 23.55], [1.59, 11.15, 23.55], [1.56, 11.14, 25.79], [0.0, 9.56, 25.76], [6.32, 9.58, 28.25], [1.62, 11.16, 27.99], [1.59, 14.33, 7.94], [0.0, 12.74, 7.91], [0.0, 12.74, 10.11], [1.59, 14.33, 10.09], [1.59, 14.33, 12.33], [6.37, 12.74, 12.33], [0.0, 12.74, 14.58], [1.59, 14.33, 14.58], [1.59, 14.33, 16.83], [0.0, 12.74, 16.83], [0.0, 12.74, 19.08], [1.59, 14.33, 19.08], [1.59, 14.33, 21.34], [0.0, 12.74, 21.34], [0.0, 12.74, 23.54], [1.59, 14.33, 23.55], [1.56, 14.34, 25.78], [0.01, 12.74, 25.82], [6.36, 12.74, 28.03], [1.62, 14.32, 27.99], [4.78, 1.59, 7.94], [3.18, 15.92, 7.91], [3.19, 0.0, 10.11], [4.78, 1.59, 10.09], [4.78, 1.59, 12.33], [3.18, 15.92, 12.33], [3.18, 0.0, 14.58], [4.78, 1.59, 14.58], [4.78, 1.59, 16.83], [3.18, 0.0, 16.83], [3.18, 15.92, 19.08], [4.78, 1.59, 19.08], [4.78, 1.59, 21.34], [3.18, 15.92, 21.34], [3.18, 0.0, 23.54], [4.78, 1.6, 23.55], [4.81, 1.58, 25.78], [3.18, 0.02, 25.76], [3.2, 0.04, 27.82], [4.77, 1.59, 27.99], [4.78, 4.78, 7.94], [3.18, 3.18, 7.91], [3.19, 3.18, 10.11], [4.78, 4.78, 10.09], [4.78, 4.78, 12.33], [3.18, 3.18, 12.33], [3.18, 3.18, 14.58], [4.78, 4.78, 14.58], [4.78, 4.78, 16.83], [3.18, 3.18, 16.83], [3.18, 3.18, 19.08], [4.78, 4.78, 19.08], [4.78, 4.78, 21.34], [3.18, 3.18, 21.34], [3.18, 3.18, 23.56], [4.78, 4.78, 23.56], [4.77, 4.78, 25.79], [3.18, 3.19, 25.81], [3.18, 3.18, 27.96], [4.78, 4.78, 27.99], [4.78, 7.96, 7.94], [3.18, 6.37, 7.91], [3.19, 6.37, 10.11], [4.78, 7.96, 10.09], [4.78, 7.96, 12.33], [3.18, 6.37, 12.33], [3.18, 6.37, 14.58], [4.78, 7.96, 14.58], [4.78, 7.96, 16.83], [3.18, 6.37, 16.83], [3.18, 6.37, 19.08], [4.78, 7.96, 19.08], [4.78, 7.96, 21.34], [3.18, 6.37, 21.34], [3.18, 6.37, 23.56], [4.78, 7.96, 23.55], [4.81, 7.97, 25.78], [3.18, 6.37, 25.81], [3.18, 6.37, 27.96], [4.77, 7.96, 27.99], [4.78, 11.14, 7.94], [3.18, 9.55, 7.91], [3.19, 9.55, 10.11], [4.78, 11.14, 10.09], [4.78, 11.15, 12.33], [3.18, 9.55, 12.33], [3.18, 9.55, 14.58], [4.78, 11.15, 14.58], [4.78, 11.15, 16.83], [3.18, 9.55, 16.83], [3.18, 9.55, 19.08], [4.78, 11.15, 19.08], [4.78, 11.15, 21.34], [3.18, 9.55, 21.34], [3.18, 9.55, 23.54], [4.78, 11.15, 23.54], [4.82, 11.13, 25.77], [3.18, 9.54, 25.76], [3.2, 9.51, 27.82], [4.73, 11.15, 27.92], [4.78, 14.33, 7.94], [3.18, 12.74, 7.91], [3.19, 12.74, 10.11], [4.78, 14.33, 10.09], [4.78, 14.33, 12.33], [3.18, 12.74, 12.33], [3.18, 12.74, 14.58], [4.78, 14.33, 14.58], [4.78, 14.33, 16.83], [3.18, 12.74, 16.83], [3.18, 12.74, 19.08], [4.78, 14.33, 19.08], [4.78, 14.33, 21.34], [3.18, 12.74, 21.34], [3.18, 12.74, 23.55], [4.78, 14.33, 23.54], [4.82, 14.34, 25.77], [3.18, 12.74, 25.75], [3.23, 12.74, 27.82], [4.73, 14.33, 27.92], [5.96, 2.93, 52.54], [5.98, 6.63, 52.54], [2.04, 7.19, 52.56], [2.03, 2.37, 52.57], [3.82, 4.77, 52.03], [1.08, 4.78, 51.54], [2.68, 6.28, 51.08], [2.67, 3.27, 51.09], [4.33, 2.4, 50.67], [4.34, 7.15, 50.67], [1.41, 7.01, 49.83], [1.4, 2.55, 49.84], [3.01, 4.78, 49.51], [5.81, 4.78, 49.2], [6.06, 12.74, 48.82], [5.9, 0.8, 49.26], [5.9, 8.75, 49.27], [2.42, 12.74, 48.9], [4.22, 10.49, 48.53], [4.22, 14.99, 48.53], [1.13, 15.13, 48.02], [1.13, 10.34, 48.02], [2.67, 2.85, 47.56], [2.67, 6.72, 47.56], [2.77, 11.24, 47.59], [2.76, 14.24, 47.59], [5.35, 7.1, 47.45], [5.35, 2.47, 47.45], [4.21, 12.74, 46.94], [0.59, 4.78, 46.83], [1.44, 12.74, 46.53], [4.33, 4.78, 46.25], [3.17, 10.47, 45.9], [3.17, 15.01, 45.9], [5.82, 14.67, 45.82], [5.82, 10.82, 45.82], [5.82, 6.26, 45.8], [5.82, 3.3, 45.8], [1.11, 2.46, 45.39], [1.11, 7.11, 45.39], [4.61, 7.09, 44.6], [4.61, 2.47, 44.6], [6.17, 4.78, 44.29], [2.62, 4.78, 44.04], [2.69, 12.74, 44.09], [2.65, 0.8, 44.06], [2.65, 8.76, 44.07], [5.51, 12.74, 43.85], [0.69, 10.42, 43.53], [0.7, 15.05, 43.54], [4.19, 15.06, 42.75], [4.19, 10.42, 42.74], [5.86, 2.86, 42.31], [5.86, 6.71, 42.31], [5.85, 11.26, 42.33], [5.85, 14.22, 42.34], [2.13, 7.05, 42.24], [2.13, 2.51, 42.23], [0.97, 12.74, 41.88], [3.79, 4.78, 41.63], [4.7, 12.74, 41.3], [1.15, 4.78, 41.05], [6.35, 10.47, 40.69], [6.35, 15.01, 40.7], [2.63, 14.67, 40.61], [2.63, 10.82, 40.61], [2.64, 6.26, 40.6], [2.64, 3.3, 40.59], [4.29, 2.46, 40.19], [4.29, 7.11, 40.19], [1.42, 7.09, 39.4], [1.42, 2.47, 39.39], [2.99, 4.78, 39.08], [5.8, 4.78, 38.83], [5.87, 12.74, 38.89], [5.84, 0.8, 38.86], [5.84, 8.76, 38.86], [2.32, 12.74, 38.64], [3.88, 10.42, 38.33], [3.89, 15.05, 38.33], [1.01, 15.06, 37.54], [1.01, 10.42, 37.54], [2.67, 2.86, 37.11], [2.67, 6.71, 37.11], [2.67, 11.26, 37.13], [2.67, 14.22, 37.13], [5.32, 7.05, 37.03], [5.32, 2.51, 37.03], [4.13, 12.74, 36.59], [0.67, 4.78, 36.39], [1.51, 12.74, 36.08], [4.28, 4.78, 35.98], [3.13, 10.42, 35.48], [3.13, 15.07, 35.49], [5.85, 14.69, 35.34], [5.86, 10.79, 35.34], [5.73, 6.27, 35.35], [5.73, 3.29, 35.34], [0.98, 2.36, 34.92], [0.98, 7.2, 34.92], [4.27, 7.0, 34.39], [4.27, 2.55, 34.38], [6.08, 4.78, 34.02], [2.46, 4.79, 34.1], [2.78, 12.74, 33.81], [2.61, 0.85, 33.69], [2.61, 8.71, 33.69], [5.61, 12.74, 33.41], [0.88, 10.58, 32.94], [0.88, 14.91, 32.94], [4.29, 15.09, 32.54], [4.28, 10.4, 32.53], [5.82, 11.25, 31.86], [5.82, 14.24, 31.86], [0.88, 12.74, 31.19], [4.59, 12.74, 31.0], [6.26, 10.2, 30.33], [6.26, 15.29, 30.33], [2.5, 14.68, 30.63], [2.5, 10.82, 30.63]], "relaxed_positions_A": [[1.59, 1.59, 7.94], [0.0, 15.92, 7.91], [0.0, 0.0, 10.11], [1.59, 1.59, 10.09], [1.59, 1.59, 12.33], [0.0, 0.0, 12.33], [0.0, 0.0, 14.58], [1.59, 1.59, 14.58], [1.59, 1.59, 16.83], [0.0, 0.0, 16.83], [0.0, 15.92, 19.08], [1.59, 1.59, 19.08], [1.59, 1.59, 21.34], [0.0, 15.92, 21.34], [0.0, 15.92, 23.57], [1.59, 1.6, 23.58], [1.56, 1.58, 25.83], [0.0, 15.92, 25.79], [6.32, 15.89, 28.28], [1.6, 1.58, 28.06], [1.59, 4.78, 7.94], [0.0, 3.18, 7.91], [0.0, 3.18, 10.11], [1.59, 4.78, 10.09], [1.59, 4.78, 12.33], [6.37, 3.18, 12.33], [0.0, 3.18, 14.58], [1.59, 4.78, 14.58], [1.59, 4.78, 16.83], [0.0, 3.18, 16.83], [0.0, 3.18, 19.08], [1.59, 4.78, 19.08], [1.59, 4.78, 21.34], [0.0, 3.18, 21.34], [0.0, 3.19, 23.57], [1.59, 4.78, 23.58], [1.6, 4.78, 25.83], [0.0, 3.18, 25.84], [6.37, 3.18, 28.02], [1.59, 4.78, 28.03], [1.59, 7.96, 7.94], [0.0, 6.37, 7.91], [0.0, 6.37, 10.11], [1.59, 7.96, 10.09], [1.59, 7.96, 12.33], [6.37, 6.37, 12.33], [0.0, 6.37, 14.58], [1.59, 7.96, 14.58], [1.59, 7.96, 16.83], [0.0, 6.37, 16.83], [0.0, 6.37, 19.08], [1.59, 7.96, 19.08], [1.59, 7.96, 21.34], [0.0, 6.37, 21.34], [0.0, 6.37, 23.57], [1.59, 7.95, 23.58], [1.56, 7.97, 25.83], [0.0, 6.37, 25.84], [6.37, 6.37, 28.02], [1.6, 7.97, 28.06], [1.59, 11.14, 7.94], [0.0, 9.55, 7.91], [0.0, 9.55, 10.11], [1.59, 11.14, 10.09], [1.59, 11.15, 12.33], [6.37, 9.55, 12.33], [0.0, 9.55, 14.58], [1.59, 11.15, 14.58], [1.59, 11.15, 16.83], [0.0, 9.55, 16.83], [0.0, 9.55, 19.08], [1.59, 11.15, 19.08], [1.59, 11.15, 21.34], [0.0, 9.55, 21.34], [0.0, 9.55, 23.57], [1.59, 11.15, 23.57], [1.56, 11.14, 25.82], [0.0, 9.56, 25.8], [6.32, 9.58, 28.28], [1.63, 11.16, 28.04], [1.59, 14.33, 7.94], [0.0, 12.74, 7.91], [0.0, 12.74, 10.11], [1.59, 14.33, 10.09], [1.59, 14.33, 12.33], [6.37, 12.74, 12.33], [0.0, 12.74, 14.58], [1.59, 14.33, 14.58], [1.59, 14.33, 16.83], [0.0, 12.74, 16.83], [0.0, 12.74, 19.08], [1.59, 14.33, 19.08], [1.59, 14.33, 21.34], [0.0, 12.74, 21.34], [0.0, 12.74, 23.56], [1.59, 14.33, 23.57], [1.56, 14.34, 25.82], [0.01, 12.74, 25.85], [6.36, 12.74, 28.1], [1.63, 14.32, 28.04], [4.78, 1.59, 7.94], [3.18, 15.92, 7.91], [3.19, 0.0, 10.11], [4.78, 1.59, 10.09], [4.78, 1.59, 12.33], [3.18, 15.92, 12.33], [3.18, 0.0, 14.58], [4.78, 1.59, 14.58], [4.78, 1.59, 16.83], [3.18, 0.0, 16.83], [3.18, 15.92, 19.08], [4.78, 1.59, 19.08], [4.78, 1.59, 21.34], [3.18, 15.92, 21.34], [3.18, -0.0, 23.57], [4.78, 1.6, 23.57], [4.81, 1.59, 25.82], [3.18, 0.02, 25.8], [3.2, 0.03, 27.87], [4.77, 1.59, 28.02], [4.78, 4.78, 7.94], [3.18, 3.18, 7.91], [3.19, 3.18, 10.11], [4.78, 4.78, 10.09], [4.78, 4.78, 12.33], [3.18, 3.18, 12.33], [3.18, 3.18, 14.58], [4.78, 4.78, 14.58], [4.78, 4.78, 16.83], [3.18, 3.18, 16.83], [3.18, 3.18, 19.08], [4.78, 4.78, 19.08], [4.78, 4.78, 21.34], [3.18, 3.18, 21.34], [3.18, 3.18, 23.58], [4.78, 4.78, 23.58], [4.77, 4.78, 25.82], [3.18, 3.19, 25.83], [3.19, 3.18, 28.0], [4.78, 4.78, 28.02], [4.78, 7.96, 7.94], [3.18, 6.37, 7.91], [3.19, 6.37, 10.11], [4.78, 7.96, 10.09], [4.78, 7.96, 12.33], [3.18, 6.37, 12.33], [3.18, 6.37, 14.58], [4.78, 7.96, 14.58], [4.78, 7.96, 16.83], [3.18, 6.37, 16.83], [3.18, 6.37, 19.08], [4.78, 7.96, 19.08], [4.78, 7.96, 21.34], [3.18, 6.37, 21.34], [3.18, 6.37, 23.58], [4.78, 7.95, 23.57], [4.81, 7.96, 25.82], [3.18, 6.37, 25.83], [3.19, 6.37, 28.0], [4.77, 7.96, 28.02], [4.78, 11.14, 7.94], [3.18, 9.55, 7.91], [3.19, 9.55, 10.11], [4.78, 11.14, 10.09], [4.78, 11.15, 12.33], [3.18, 9.55, 12.33], [3.18, 9.55, 14.58], [4.78, 11.15, 14.58], [4.78, 11.15, 16.83], [3.18, 9.55, 16.83], [3.18, 9.55, 19.08], [4.78, 11.15, 19.08], [4.78, 11.15, 21.34], [3.18, 9.55, 21.34], [3.18, 9.55, 23.57], [4.78, 11.15, 23.56], [4.82, 11.13, 25.81], [3.18, 9.54, 25.8], [3.2, 9.52, 27.87], [4.73, 11.14, 27.97], [4.78, 14.33, 7.94], [3.18, 12.74, 7.91], [3.19, 12.74, 10.11], [4.78, 14.33, 10.09], [4.78, 14.33, 12.33], [3.18, 12.74, 12.33], [3.18, 12.74, 14.58], [4.78, 14.33, 14.58], [4.78, 14.33, 16.83], [3.18, 12.74, 16.83], [3.18, 12.74, 19.08], [4.78, 14.33, 19.08], [4.78, 14.33, 21.34], [3.18, 12.74, 21.34], [3.19, 12.74, 23.58], [4.78, 14.33, 23.56], [4.82, 14.34, 25.81], [3.19, 12.74, 25.78], [3.23, 12.74, 27.87], [4.73, 14.33, 27.97], [5.95, 2.92, 52.57], [5.96, 6.63, 52.57], [2.03, 7.19, 52.59], [2.02, 2.37, 52.6], [3.81, 4.77, 52.05], [1.06, 4.78, 51.56], [2.66, 6.27, 51.11], [2.65, 3.27, 51.11], [4.31, 2.39, 50.7], [4.32, 7.15, 50.69], [1.4, 7.01, 49.86], [1.38, 2.55, 49.86], [2.99, 4.77, 49.53], [5.79, 4.78, 49.22], [6.05, 12.74, 48.85], [5.88, 0.8, 49.29], [5.89, 8.75, 49.29], [2.4, 12.73, 48.93], [4.21, 10.49, 48.56], [4.2, 14.99, 48.56], [1.11, 15.13, 48.05], [1.12, 10.34, 48.05], [2.65, 2.85, 47.59], [2.66, 6.71, 47.59], [2.75, 11.24, 47.62], [2.75, 14.23, 47.62], [5.34, 7.09, 47.48], [5.34, 2.47, 47.47], [4.2, 12.74, 46.97], [0.58, 4.78, 46.86], [1.43, 12.74, 46.55], [4.32, 4.78, 46.28], [3.16, 10.47, 45.92], [3.15, 15.01, 45.93], [5.8, 14.66, 45.84], [5.8, 10.81, 45.84], [5.81, 6.26, 45.83], [5.81, 3.3, 45.82], [1.09, 2.45, 45.41], [1.09, 7.11, 45.42], [4.59, 7.09, 44.62], [4.59, 2.47, 44.62], [6.15, 4.78, 44.31], [2.6, 4.78, 44.06], [2.67, 12.74, 44.12], [2.64, 0.8, 44.09], [2.64, 8.76, 44.09], [5.49, 12.74, 43.87], [0.68, 10.42, 43.56], [0.69, 15.05, 43.56], [4.18, 15.06, 42.77], [4.18, 10.42, 42.77], [5.84, 2.86, 42.34], [5.84, 6.71, 42.34], [5.84, 11.26, 42.36], [5.84, 14.22, 42.36], [2.12, 7.05, 42.26], [2.12, 2.51, 42.26], [0.96, 12.74, 41.91], [3.78, 4.78, 41.65], [4.68, 12.74, 41.33], [1.13, 4.78, 41.07], [6.34, 10.47, 40.72], [6.34, 15.01, 40.72], [2.62, 14.66, 40.64], [2.62, 10.81, 40.64], [2.62, 6.26, 40.62], [2.62, 3.3, 40.62], [4.28, 2.45, 40.21], [4.28, 7.11, 40.21], [1.41, 7.09, 39.42], [1.41, 2.47, 39.42], [2.97, 4.78, 39.11], [5.79, 4.78, 38.86], [5.86, 12.74, 38.91], [5.82, 0.8, 38.89], [5.82, 8.76, 38.89], [2.31, 12.74, 38.67], [3.86, 10.42, 38.35], [3.87, 15.05, 38.36], [1.0, 15.06, 37.57], [0.99, 10.42, 37.56], [2.66, 2.86, 37.13], [2.66, 6.71, 37.14], [2.65, 11.26, 37.15], [2.65, 14.22, 37.16], [5.3, 7.05, 37.06], [5.3, 2.51, 37.05], [4.12, 12.74, 36.63], [0.66, 4.78, 36.44], [1.5, 12.74, 36.11], [4.28, 4.78, 36.01], [3.12, 10.41, 35.51], [3.12, 15.08, 35.52], [5.83, 14.69, 35.36], [5.83, 10.79, 35.36], [5.72, 6.27, 35.37], [5.72, 3.29, 35.37], [0.98, 2.37, 34.97], [0.98, 7.2, 34.97], [4.27, 6.99, 34.4], [4.27, 2.57, 34.39], [6.12, 4.78, 34.06], [2.46, 4.78, 34.1], [2.77, 12.74, 33.84], [2.6, 0.84, 33.71], [2.6, 8.71, 33.71], [5.59, 12.74, 33.47], [0.87, 10.59, 33.0], [0.87, 14.89, 33.0], [4.28, 15.09, 32.58], [4.28, 10.39, 32.58], [5.81, 11.25, 31.9], [5.81, 14.23, 31.9], [0.87, 12.74, 31.24], [4.58, 12.74, 31.06], [6.25, 10.2, 30.38], [6.25, 15.28, 30.38], [2.48, 14.68, 30.68], [2.48, 10.8, 30.68]], "largest_force_eV_per_A": 0.026}, "notes_on_the_results": {"warnings": ["Ba₄Ta₂O₉'s bare levels, and so the dipole, are those of its partly filled plane, and may be far from a real surface's. So may the line-up, where the crystals hardly bond."]}, "run_times": ["structure search with the learned potential PET-MAD and D3 (320 atoms): 494 s on 16 vCPUs (Intel Xeon).", "r²SCAN+rVV10 potentials and edges of a bulk crystal in our DFT code, 2 runs (2 to 30 atoms): 3 to 9 s each on 16 vCPUs (AMD EPYC).", "HSE06 band edges of a bulk crystal in our DFT code (2 atoms): 4 s on 16 vCPUs (AMD EPYC).", "HSE06 band edges of a bulk crystal in our DFT code (30 atoms): 21 s on 60 vCPUs (AMD EPYC).", "r²SCAN+rVV10 relaxation of a slab in our DFT code (320 atoms): 1,948 s on 60 vCPUs (Intel Xeon).", "r²SCAN+rVV10 single point of a slab in our DFT code (320 atoms): 489 s on 60 vCPUs (Intel Xeon).", "r²SCAN+rVV10 relaxation of a slab in our DFT code, 2 runs (120 to 200 atoms): 418 to 1,030 s each on 16 vCPUs (Intel Xeon).", "r²SCAN+rVV10 single point of a slab in our DFT code, 2 runs (120 to 200 atoms): 113 to 254 s each on 16 vCPUs (Intel Xeon)."]}